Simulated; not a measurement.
{"formula": "Y2Pt6Ge", "space_group": "P-3m1", "property": "plasma frequency and Fermi velocity", "method": {"name": "r²SCAN", "program": "The DFT code and BoltzTraP2 26.3.1", "known_error": "In our tests on 28 metals, its plasma frequencies missed the measured ones by 13% in the median and were mostly too high, most of all in the magnets Fe and FeSn, at 1.7 and 2.6 times the measured."}, "notes": ["BoltzTraP2 interpolated the bands from 394 irreducible k-points. The sums over the Fermi surface are at 300 K, without spin–orbit coupling. The plasma frequency is Drude's, unscreened. All electrons are taken to have one mean free path λ, which isn't calculated. Correlations that make electrons heavier are left out."], "structure": {"cell": {"a": 5.613, "c": 5.905}, "sites": [["Y", "2d", "1/3", "2/3", 0.1526], ["Pt", "6i", 0.1727, 0.8273, 0.6927], ["Ge", "1a", 0, 0, 0]], "relaxed_in": "r²SCAN", "starting_structure": "a guess, made by putting other elements into another crystal's structure, and relaxing or resizing it with learned potentials"}, "values": {"plasma_frequency_eV": 3.69, "rms_fermi_velocity_1e5_m_per_s": 5.15, "resistivity_times_mean_free_path_1e-16_ohm_m2": 20.3, "lowest_plasma_frequency_eV": 3.47, "highest_plasma_frequency_eV": 4.1, "resistivity_times_mean_free_path_along_best_axis_1e-16_ohm_m2": 15.9, "resistivity_times_mean_free_path_along_worst_axis_1e-16_ohm_m2": 23.5}, "ground_state": {"method": "r²SCAN", "program": "dft", "energy_above_hull_meV_per_atom": 0, "magnetic_order": "none"}, "notes_on_the_results": {"notes": ["The plasma frequency is 3.47 eV in the ab plane and 4.10 along c, with a root mean square of 3.69. On their own k-mesh, these sums have 0.35 states per eV and atom at the Fermi level.", "The resistivity times λ is 23.5 × 10⁻¹⁶ Ω m² in the ab plane and 15.9 along c, with a harmonic mean of 20.3."]}, "run_times": {"this_property": ["r²SCAN single point with band energies (9 atoms, 336 k-points, bands at 62 k-points): 19 s on 4 vCPUs (AMD EPYC).", "r²SCAN single point with band energies, 4 runs (9 atoms, 336 k-points): from 9 s (bands at 165 k-points) to 18 s (bands at 320 k-points) on 16 vCPUs (AMD EPYC), summing to 58 s.", "BoltzTraP2, band interpolation and Boltzmann transport, 3 runs (9 atoms, 6 bands): from 7 s (62 irreducible k-points) to 9 s (394 irreducible k-points) on 4 vCPUs (Intel Xeon), summing to 24 s.", "Together these used 18 vCPU-minutes."]}}